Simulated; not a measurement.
{"property": "how strain changes a point defect's energies", "host": "polar orthorhombic HfO2", "formula": "HfO2", "defect": "C on a site of O paired with Si on a site of Hf", "symbol": "C_O–Si_Hf", "method": "Plane-wave PAW DFT, in a supercell of 144 sites with one k-point away from Γ, Gaussian smearing of 0.01 eV and no symmetry, at 0 K and without vibrations, dispersion or spin–orbit coupling. Each charge starts from its own lowest site, structure and spin, which a search of many sites, rebonded shapes and random moves had found in r²SCAN and HSE06, without strain and with an older build. HSE06 relaxed the atoms to 0.005 eV/Å without strain, and to 0.01 at each strain of the series. DD-r²SCAN and r²SCAN each moved the atoms again, without strain. Each method has its own lattice and elastic constants, and its cutoff's middle is 510 eV in HSE06, 570 eV in DD-r²SCAN and 570 eV in r²SCAN. DD-r²SCAN is a dielectric-dependent global hybrid on r²SCAN, whose 21.2% of exact exchange is the inverse of r²SCAN's optical permittivity. Each relaxed cell was searched for lower electronic states, with an open shell's net spin held. A strained one starts from the unstrained structure and magnetic order, so another form may come lower under strain. Dipoles come from the stress less the perfect supercell's, averaged over the defect's own symmetry. Charged formation energies have Kumagai and Oba's correction, with r²SCAN's static permittivity and its slope in the strain. Their dipoles take the band edge's own slope, in place of the program's estimated offset.", "known_error": "Against measurements, and as a share of their mean size, HSE06 missed the volumes of 12 dopants in Si, Ge, GaAs and diamond by 20% on average, the pressure shifts of 16 levels in Si, Ge, GaAs and InP by 19%, and the traceless dipoles of 6 defects in Si and diamond by 26%, with every clear sign right. Most of those levels' shifts are largely the band's own. No other host was checked, and so no oxide or nitride.", "definitions": "Strain and stress are positive in tension. The conventional cell's a lies along x and its b in the plane of x and y, and tensors are listed as xx, yy, zz, yz, xz and xy. The elastic dipole is minus the formation energy's slope in the strain, with the atoms' chemical potentials fixed. The relaxation volume is that energy's slope in the pressure, where 1 Å³ is 6.24 meV/GPa. It's the crystal's change of volume at a fixed number of sites. An atom's listed neighbours are only its nearest, and may leave out bonds that are over about a tenth longer. A charged defect's values depend on where its electrons go, and have the Fermi level tied to the valence band's top unless they name the conduction band. Where a strain splits either edge, dipoles and slopes take its mean, while the series takes the highest valence state and the lowest conduction one. Under biaxial strain the crystal is a film on the named plane with a free face, and under uniaxial stress a bar along the named direction with free sides, both by linear elasticity. The values hold only for the printed form and its copies under the host's symmetry. Any form on an unlike site or along an unlike bond wasn't strained, though it can lie close in energy and have slopes of the other sign.", "notes": ["By the search it can also take the charge -4, +4 and +6, at which it wasn't strained.", "All the methods share a supercell and k-point that needn't have the host's symmetry. Where an unpaired electron has nearly equal orbitals to choose from, that can pick one or turn the dipole."], "host_crystal": {"space_group": "Pca2_1", "a_b_c_Å": {"HSE06": [5.245, 5.034, 5.061], "DD-r²SCAN": [5.226, 5.017, 5.043], "r²SCAN": [5.246, 5.03, 5.059]}, "volume_per_atom_Å3": {"HSE06": 11.14, "DD-r²SCAN": 11.02, "r²SCAN": 11.12}, "bulk_modulus_GPa": {"HSE06": 222, "DD-r²SCAN": 235, "r²SCAN": 223}, "elastic_constants_in_HSE06_GPa": {"C11": 384, "C12": 146, "C13": 108, "C22": 425, "C23": 134, "C33": 416, "C44": 100, "C55": 93, "C66": 137}, "band_gap_eV": {"HSE06": 6.09, "DD-r²SCAN": 6.9, "r²SCAN": 4.94}, "gap_under_pressure_meV_per_GPa": {"HSE06": 8.8, "DD-r²SCAN": 11.3, "r²SCAN": 11.1}, "dipole_to_add_per_unit_charge_for_the_conduction_band_in_HSE06_eV": [-0.1, 2.9, 3.4, 0.0, 0.0, 0.0]}, "states": [{"charge": 2, "net_spin_μB": 0, "structure_in_HSE06": {"point_group_within_0.1_Å": "1", "in_words": "One C lies between the sites, with 2 O at 1.45 to 1.51 Å and 1 Si at 1.84 Å. One Si has 3 O at 1.64 to 1.69 Å and 1 C at 1.84 Å, and lies 0.70 Å from a site of Hf, which in the perfect crystal has 7 neighbours at a mean 2.15 Å. A site of O, which in the perfect crystal has 4 neighbours at a mean 2.18 Å, is empty, with 2 Hf at 2.16 to 2.25 Å, 1 Hf at 2.42 Å and 1 Si at 2.82 Å from its middle. The host's other largest moves are O by 0.47 Å and O by 0.32 Å.", "nearest_atoms_Å": ["C 0.49 0.05 0.03", "Si -0.97 0.84 0.84", "O 1.31 1.22 -0.19", "O 0.88 -0.67 1.30", "O -1.46 2.06 -0.13", "O -1.92 -0.34 1.57", "O -0.14 1.48 2.16", "Hf -1.00 -1.87 -2.11", "Hf 1.77 0.48 -2.12", "Hf 2.23 -1.97 0.41"]}, "Bader_charges_and_volumes_in_HSE06": "C -0.29 e and 11.5 Å³; Si +3.21 e and 3.1 Å³; the perfect host's Hf +2.78 e and 9.7 Å³; the perfect host's O -1.39 e and 11.9 Å³", "elastic_dipole_eV": {"HSE06": [17.9, -7.8, -9.5, 4.7, 0.3, -4.3], "DD-r²SCAN": [16.6, -9.2, -11.1, 5.0, 0.3, -4.7], "r²SCAN": [16.0, -8.1, -10.3, 4.8, 0.3, -4.5]}, "relaxation_volume_Å3": {"HSE06": 0.8, "DD-r²SCAN": -0.6, "r²SCAN": -0.2}, "relaxation_volume_with_the_Fermi_level_at_the_conduction_band_Å3": {"HSE06": 3.7, "DD-r²SCAN": 3.1, "r²SCAN": 3.4}, "slopes_of_the_formation_energy": {"meV_per_%_of_biaxial_strain": {"(0 0 1)": {"HSE06": -156, "DD-r²SCAN": -140, "r²SCAN": -141}}, "meV_per_%_of_strain_under_uniaxial_stress": {"[1 0 0]": {"HSE06": -217, "DD-r²SCAN": -213, "r²SCAN": -203}}}}, {"charge": 1, "net_spin_μB": 1, "structure_in_HSE06": {"point_group_within_0.04_Å": "1", "in_words": "One Si has 3 O at 1.65 to 1.67 Å and 1 C at 1.85 Å, and lies 0.68 Å from a site of Hf, which in the perfect crystal has 7 neighbours at a mean 2.15 Å. One C lies between the sites, with 1 O at 1.42 Å and 1 Si at 1.85 Å. A site of O, which in the perfect crystal has 4 neighbours at a mean 2.18 Å, is empty, with 1 Hf at 2.12 Å, 2 Hf at 2.31 to 2.37 Å and 1 Si at 2.48 Å from its middle. The largest moments, in μB, are 0.58 on C and 0.11 on O.", "nearest_atoms_Å": ["C 0.28 0.41 -0.33", "Si -0.90 -1.02 -0.38", "O 0.83 0.62 -1.62", "O 0.01 -2.16 -1.15", "O -1.25 -1.41 1.19", "O -2.37 -1.29 -1.13", "Hf -0.50 1.96 1.89", "Hf 1.93 2.07 -0.51", "Hf 2.29 -0.48 2.01"]}, "Bader_charges_and_volumes_in_HSE06": "Si +3.19 e and 3.3 Å³; C -0.76 e and 13.5 Å³", "elastic_dipole_eV": {"HSE06": [2.5, 4.5, -10.1, -5.2, 0.1, -4.0], "DD-r²SCAN": [2.4, 4.4, -10.6, -5.2, -0.1, -4.1], "r²SCAN": [2.4, 4.5, -10.4, -5.0, -0.1, -3.8]}, "relaxation_volume_Å3": {"HSE06": -0.9, "DD-r²SCAN": -1.1, "r²SCAN": -1.0}, "relaxation_volume_with_the_Fermi_level_at_the_conduction_band_Å3": {"HSE06": 0.5, "DD-r²SCAN": 0.7, "r²SCAN": 0.7}, "slopes_of_the_formation_energy": {"meV_per_%_of_biaxial_strain": {"(0 0 1)": {"HSE06": -129, "DD-r²SCAN": -132, "r²SCAN": -131}}, "meV_per_%_of_strain_under_uniaxial_stress": {"[1 0 0]": {"HSE06": -28, "DD-r²SCAN": -30, "r²SCAN": -29}}}}, {"charge": -2, "net_spin_μB": 0, "structure_in_HSE06": {"point_group_within_0.1_Å": "1", "in_words": "One Si has 3 O at 1.69 to 1.80 Å and 1 C at 1.85 Å, and lies 0.61 Å from a site of Hf, which in the perfect crystal has 7 neighbours at a mean 2.15 Å. One C has 1 Si at 1.85 Å and 3 Hf at 2.20 to 2.27 Å, and lies 0.35 Å from a site of O, which in the perfect crystal has 4 neighbours at a mean 2.18 Å. The host's other largest moves are O by 0.37 Å, O by 0.34 Å and O by 0.31 Å.", "nearest_atoms_Å": ["C 0.59 0.62 0.34", "Si -0.59 -0.63 -0.34", "O 0.21 -1.82 -1.24", "O -1.19 -1.28 1.10", "O -2.12 -0.97 -1.21", "Hf -0.32 2.08 1.72", "Hf 1.90 2.08 -0.69", "Hf 2.24 -0.12 1.72", "O 1.10 1.02 -2.22", "O -1.83 1.45 -2.09"]}, "Bader_charges_and_volumes_in_HSE06": "Si +3.07 e and 4.1 Å³; C -2.18 e and 15.8 Å³", "elastic_dipole_eV": {"HSE06": [-1.1, 10.2, 10.1, -6.4, -5.2, -5.2], "DD-r²SCAN": [-0.5, 10.9, 10.9, -6.5, -5.4, -5.4], "r²SCAN": [-0.6, 10.3, 10.4, -6.1, -5.1, -5.1]}, "relaxation_volume_Å3": {"HSE06": 4.3, "DD-r²SCAN": 4.7, "r²SCAN": 4.6}, "relaxation_volume_with_the_Fermi_level_at_the_conduction_band_Å3": {"HSE06": 1.5, "DD-r²SCAN": 1.1, "r²SCAN": 1.1}, "slopes_of_the_formation_energy": {"meV_per_%_of_biaxial_strain": {"(0 0 1)": {"HSE06": -32, "DD-r²SCAN": -38, "r²SCAN": -34}}, "meV_per_%_of_strain_under_uniaxial_stress": {"[1 0 0]": {"HSE06": 57, "DD-r²SCAN": 57, "r²SCAN": 55}}}}], "levels": [{"transition": "(+2/+1)", "notes": ["These charges' lowest forms are different centres, on unlike sites, along unlike axes or with their parts exchanged. So this level and its shifts hold only if the defect can move from one to the other."], "above_the_valence_band_eV": {"HSE06": 3.22, "DD-r²SCAN": 3.43, "r²SCAN": 2.26}, "growth_of_its_distance_from_the_valence_band_meV_per_GPa": {"HSE06": -11, "DD-r²SCAN": -3, "r²SCAN": -5}, "growth_of_its_distance_from_the_conduction_band_meV_per_GPa": {"HSE06": 20, "DD-r²SCAN": 15, "r²SCAN": 16}}, {"transition": "(+1/-2)", "above_the_valence_band_eV": {"HSE06": 3.58, "DD-r²SCAN": 4.03, "r²SCAN": 2.77}, "growth_of_its_distance_from_the_valence_band_meV_per_GPa": {"HSE06": 11, "DD-r²SCAN": 12, "r²SCAN": 12}, "growth_of_its_distance_from_the_conduction_band_meV_per_GPa": {"HSE06": -2, "DD-r²SCAN": -1, "r²SCAN": -1}}], "agreement_of_the_methods": "Each of the defect's volumes and slopes has 3 methods. Of the 15 that aren't close to zero, they differ on the sign of 1 (the volume of the charge +2), and their range is a median 15% of the largest size. They agree on the order of the charges' volumes.", "series_in_HSE06": {"hydrostatic_pressure": {"volume_change_%": [-1.5, 0.0, 1.5], "pressure_GPa": [3.48, 0.0, -3.15], "band_gap_eV": [6.121, 6.085, 6.062], "charge_+2": {"change_in_formation_energy_meV": [1, 0, -45], "the_same_at_the_conduction_band_meV": [72, 0, -92], "mean_distance_from_C_to_its_2_nearest_O_Å": [1.484, 1.48, 1.475], "mean_distance_from_Si_to_its_3_nearest_O_Å": [1.665, 1.668, 1.671]}, "charge_+1": {"change_in_formation_energy_meV": [-27, 0, 10], "the_same_at_the_conduction_band_meV": [9, 0, -13], "mean_distance_from_Si_to_its_3_nearest_O_Å": [1.658, 1.661, 1.663], "mean_distance_from_C_to_its_1_nearest_O_Å": [1.415, 1.419, 1.423]}, "charge_-2": {"change_in_formation_energy_meV": [90, 0, -89], "mean_distance_from_Si_to_its_3_nearest_O_Å": [1.726, 1.728, 1.73], "mean_distance_from_C_to_its_1_nearest_Si_Å": [1.838, 1.848, 1.858]}, "(+2/+1)_between_different_centres_above_the_valence_band_eV": [3.189, 3.216, 3.272], "(+1/-2)_above_the_valence_band_eV": [3.618, 3.579, 3.546]}, "biaxial_strain_on_(0 0 1)": {"strain_%": [-2.0, -1.0, 0.0, 1.0, 2.0], "stress_GPa": [-10.51, -5.04, 0.0, 4.52, 8.34], "volume_change_per_unit_strain": 1.42, "band_gap_eV": [6.093, 6.098, 6.085, 6.081, 6.102], "rise_of_the_valence_top_beyond_its_mean_slope_meV": [17, -2, 0, -3, -18], "charge_+2": {"change_in_formation_energy_meV": [267, 135, 0, -190, -437], "the_same_at_the_conduction_band_meV": [283, 160, 0, -199, -404], "mean_distance_from_C_to_its_2_nearest_O_Å": [1.494, 1.488, 1.48, 1.473, 1.469], "mean_distance_from_Si_to_its_3_nearest_O_Å": [1.661, 1.665, 1.668, 1.671, 1.672]}, "charge_+1": {"change_in_formation_energy_meV": [241, 119, 0, -138, -292], "the_same_at_the_conduction_band_meV": [249, 132, 0, -142, -276], "mean_distance_from_Si_to_its_3_nearest_O_Å": [1.655, 1.658, 1.661, 1.663, 1.665], "mean_distance_from_C_to_its_1_nearest_O_Å": [1.417, 1.418, 1.419, 1.42, 1.421]}, "charge_-2": {"change_in_formation_energy_meV": [-41, 20, 0, -48, -127], "mean_distance_from_Si_to_its_3_nearest_O_Å": [1.721, 1.724, 1.728, 1.732, 1.733], "mean_distance_from_C_to_its_1_nearest_Si_Å": [1.827, 1.838, 1.848, 1.857, 1.862]}, "(+2/+1)_between_different_centres_above_the_valence_band_eV": [3.19, 3.201, 3.216, 3.269, 3.361], "(+1/-2)_above_the_valence_band_eV": [3.485, 3.546, 3.579, 3.609, 3.634]}, "uniaxial_stress_along_[1 0 0]": {"strain_%": [-1.0, 0.0, 1.0], "stress_GPa": [-3.36, 0.0, 3.11], "volume_change_per_unit_strain": 0.54, "band_gap_eV": [6.071, 6.085, 6.102], "charge_+2": {"change_in_formation_energy_meV": [210, 0, -228], "the_same_at_the_conduction_band_meV": [182, 0, -195], "mean_distance_from_C_to_its_2_nearest_O_Å": [1.487, 1.48, 1.475], "mean_distance_from_Si_to_its_3_nearest_O_Å": [1.668, 1.668, 1.668]}, "charge_+1": {"change_in_formation_energy_meV": [24, 0, -31], "the_same_at_the_conduction_band_meV": [9, 0, -15], "mean_distance_from_Si_to_its_3_nearest_O_Å": [1.659, 1.661, 1.662], "mean_distance_from_C_to_its_1_nearest_O_Å": [1.417, 1.419, 1.421]}, "charge_-2": {"change_in_formation_energy_meV": [-61, 0, 52], "mean_distance_from_Si_to_its_3_nearest_O_Å": [1.724, 1.728, 1.732], "mean_distance_from_C_to_its_1_nearest_Si_Å": [1.845, 1.848, 1.851]}, "(+2/+1)_between_different_centres_above_the_valence_band_eV": [3.03, 3.216, 3.413], "(+1/-2)_above_the_valence_band_eV": [3.55, 3.579, 3.607]}}, "run_times": ["HSE06 relaxation and search for lower states of the perfect supercell, in the DFT code (144 atoms): 43 s on one H200.", "HSE06 relaxation and search for lower states, in the DFT code, 3 runs (144 atoms): 50 to 69 s each on one H100.", "HSE06 relaxations and searches for lower states under strain of the perfect supercell, in the DFT code, 3 runs (144 atoms): 71 to 142 s each on one H200.", "HSE06 relaxations and searches for lower states under strain, in the DFT code, 3 runs (144 atoms): 288 s each on one H100.", "DD-r²SCAN relaxation and search for lower states of the perfect supercell, in the DFT code (144 atoms): 57 s on one H100.", "DD-r²SCAN relaxation and search for lower states, in the DFT code, 3 runs (144 atoms): 57 to 68 s each on one H100.", "r²SCAN relaxation and search for lower states of the perfect supercell, in the DFT code (144 atoms): 171 s on 16 vCPUs (AMD EPYC).", "r²SCAN relaxation and search for lower states, in the DFT code, 3 runs (144 atoms): 204 to 853 s each on 16 vCPUs (AMD EPYC, Intel Xeon)."]}